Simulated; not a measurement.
{"formula": "Rb2NaCeAt6", "space_group": "Fm-3m", "property": "orbital make-up of the electronic states", "method": {"name": "r²SCAN+rVV10, with Löwdin's projections of the states", "program": "our DFT code", "known_error": "In our tests on 61 crystals, our DFT code and VASP agreed within 0.05 eV on a centre and 1 point on a share nine times in ten, but another choice of orbitals often changes a share by 10 to 60% of itself, and typically moves a centre by 0.1 eV, or by 0.3 for an early metal's d and 0.7 for a metal's p."}, "notes": ["Our DFT code projects the states on free atoms' orbitals, made orthogonal by Löwdin's method, and our own script averages over energy, so counts and shares are approximate.", "A shell's centre is the mean energy of the middle 80% of its filled states, over all its element's atoms, and its marks are the means around their 10% and 90% points. Its count includes its share of the bonds, so a formally empty shell has one too.", "Energies are from the valence-band top, and states are counted down to −12 eV, or −17 for Rb 4p, Ce 5d and At 6p. A shell may have gaps between its marks, so its centre is a mean and needn't be a level. Weight in a distant band can pull a mark far out, and the centre too.", "The shares of the highest filled and the lowest empty state are means over any states that are degenerate with them. Those within 0.3 eV can differ, since a flatter band nearby can outweigh that state.", "The rest of the states lies in shells that aren't named, such as most elements' outer s, or in no orbital, as between the atoms. Most metals' empty p shells aren't projected on, so their neighbours' counts and shares take in part of that weight.", "The d shell of Ce is wide enough to take in part of the neighbours' states, so its weight in the filled states can be too high.", "These states are calculated without spin–orbit coupling, which would split At 6p, Ce 4f and Rb 4p.", "The remaining notes are on the crystal's structure and ground state.", "Nearly all the compounds of At from which the hull is built are copies of like elements' compounds, so a missing competing phase is likelier than usual.", "r²SCAN leaves the 4f electron of trivalent Ce at the Fermi level, which can make an insulator a metal. A partly filled 4f shell has several states in r²SCAN, and a calculation can end in one that is up to 0.1 eV per atom above the lowest. Spin–orbit coupling, left out unless a result names it, is strong in At. In our r²SCAN tests it raised four astatides' formation energies by 0.2 eV per At atom, lowered KAtF₄'s by as much, and narrowed the astatides' gaps by up to 0.9 eV.", "r²SCAN+rVV10 can choose the wrong magnetic order, or give one to a crystal that really has none."], "caution": "The crystal's structure or ground state is in some doubt; see the notes after the results.", "values": {"filled_shells": {"Rb 4p": {"electrons_per_atom": 6.0, "centre_eV": -11.94, "lower_mark_eV": -12.0, "upper_mark_eV": -11.9}, "Ce 5d": {"electrons_per_atom": 1.8, "centre_eV": -3.07, "lower_mark_eV": -10.6, "upper_mark_eV": -2.0}, "Ce 4f": {"electrons_per_atom": 1.3, "centre_eV": -0.2, "lower_mark_eV": -1.7, "upper_mark_eV": 0.0}, "At 6p": {"electrons_per_atom": 5.5, "centre_eV": -2.18, "lower_mark_eV": -3.2, "upper_mark_eV": -1.3}}, "shares_within_0.3_eV_of_the_valence_band_top_percent": {"Ce 4f": 100}, "shares_within_0.3_eV_of_the_conduction_band_bottom_percent": {"Ce 4f": 95, "At 6p": 4, "the rest": 1}, "shares_of_the_highest_filled_state_percent": {"Ce 4f": 100}, "shares_of_the_lowest_empty_state_percent": {"Ce 4f": 97, "At 6p": 1, "the rest": 2}, "other_spins_edge_below_the_valence_band_top_eV": 0.97, "other_spins_edge_above_the_conduction_band_bottom_eV": 0.9, "top_and_bottom_have_opposite_spins": false}, "structure": {"cell": {"a": 12.589}, "sites": [["Rb", "8c", 0.25, 0.25, 0.25], ["Na", "4a", 0, 0, 0], ["Ce", "4b", 0.5, 0.5, 0.5], ["At", "24e", 0.2477, 0, 0]], "relaxed_in": "r²SCAN+rVV10", "starting_structure": "a guess, made by putting other elements into another crystal's structure, with its cell estimated from like compounds, by learned potentials and a fit to DFT's volumes"}, "ground_state": {"method": "r²SCAN+rVV10", "program": "our DFT code", "energy_above_hull_meV_per_atom": 87, "magnetic_order": "ferromagnetic", "kind_of_order_is_decided_in_this_method": false}, "notes_on_the_results": {"notes": ["The highest energy at which Rb 4p holds most of the states is −11.92 eV, and the next band begins 7.85 eV above that.", "The remaining notes are on the crystal's structure and ground state.", "The magnetic order is undecided, since the lowest states are too close to rank with confidence. The spins lie 8.9 Å or more apart and hardly couple, so they would be paramagnetic at all but the lowest temperatures.", "Beside the open 4f shell of trivalent Ce, the gap in r²SCAN+rVV10 usually opens at the 4f levels, and one of this size was typically a third of HSE06's in our tests."]}, "run_times": {"this_property": ["Our DFT code, r²SCAN+rVV10 single point with density of states (10 atoms, 4×4×4 k-mesh, 8×8×8 k-mesh for the density of states, spin-polarised): 54 s on 16 vCPUs (Intel Xeon)."]}}